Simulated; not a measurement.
{"property": "migration barrier, by several methods", "host": "C", "host_structure": "diamond-cubic", "defect": "interstitial Sb", "charge": 0, "unpaired_electrons": 1, "definition": "The highest point of the lowest path that was found on which the guest can travel without end in at least one direction, counted from the defect's lowest form (a form is a relaxed local minimum), at a fixed charge and spin. As for diffusion in equilibrium, the path needn't pass through that form, though a guest that starts there has to get out of it first. The guest may take a host atom's site while that atom stays beside it (within 3.3 Å for the lowest form, unless the path has a lower one, and about 4.7 Å on the way, or 0.3 Å more in the larger cell). It leaves out the energy to form the defect, and any trapping at others. That path is r²SCAN's, for travel in all three dimensions, to within about 0.05 eV. A rough first look in r²SCAN tried the charges +3, +1, 0 and −1. This one was taken as the lowest of those over part of the gap. It needn't be the stable one at a given Fermi level.", "in_every_method": "The structures are r²SCAN's, in fixed supercells on the host's r²SCAN lattice, and the other methods' values are at those. A method shares the doubts of those that it builds on. There is no zero-point, thermal or spin–orbit term, and the two functionals have no added dispersion term. The number of unpaired electrons is held.", "check_against_measurements": "The measured barriers were of guests and vacancies, mostly in silicon, all under 2.1 eV, and none of a halogen. RPA+ and CCSD(T) came no nearer than r²SCAN. The search can miss a lower form or path, which no later method would mend, and a measured barrier can include trapping or be along a harder direction.", "methods": [{"method": "r²SCAN", "program": "dft", "how": "Plane-wave PAW DFT, on the host's r²SCAN lattice, with the supercell fixed and all atoms free. Forms were relaxed from many starts and joined by climbing-image elastic bands, in r²SCAN at 420 eV, in 128 sites with one mean-value k-point. The search then went on from its low forms and hops in 432 sites with the Γ point. In all it took 268 relaxations and 373 bands in r²SCAN. r²SCAN's barrier is from single points on the deciding structures, at 520 eV with one mean-value k-point. Those runs were made earlier, and aren't among the times below.", "known_error": "It missed 20 measured barriers in covalent semiconductors by 0.11 eV on average (at worst 0.75 too low).", "barrier_eV": 5.75}, {"method": "HSE06", "program": "dft", "how": "r²SCAN's value, plus the change from r²SCAN to HSE06 in self-consistent single points, in 128 sites at 520 eV with one mean-value k-point.", "known_error": "It missed 20 measured barriers in covalent semiconductors by 0.14 eV on average (at worst 0.76 too low).", "doubts": ["Some of these results are doubtful; see the notes after them."], "barrier_eV": 5.84, "notes_on_the_results": {"doubts": ["r²SCAN's value in the smaller cell, where this and the later corrections are taken, differs from the larger cell's by 0.35 eV."]}}, {"method": "RPA+ on r²SCAN's orbitals", "program": "dft", "how": "r²SCAN's value, plus the change from r²SCAN to exact exchange with random-phase correlation and a local short-range correction, evaluated once on r²SCAN's orbitals. That is for the whole cell of 128 sites at 500 eV, without the cores' correlation, at the one k-point (½, ½, 0).", "known_error": "It missed 19 measured barriers in covalent semiconductors by 0.11 eV on average (at worst 0.78 too low). Another k-point moved its change by up to 0.24 eV in a test with a small gap, and by 0.03 or less in four others.", "doubts": ["Some of these results are doubtful; see the notes after them."], "barrier_eV": 5.83, "each_run_with_its_scf": ["26.1 minutes on 32 vCPUs, with 30 GiB", "24.7 minutes on 32 vCPUs, with 30 GiB"], "notes_on_the_results": {"doubts": ["The program warned of lost_moment, as given below."]}}, {"method": "RPA+ on HSE06's orbitals", "program": "dft", "how": "HSE06's value, plus the change from HSE06 to exact exchange with random-phase correlation and a local short-range correction, evaluated once on HSE06's orbitals. That is for the whole cell of 128 sites at 500 eV, without the cores' correlation, at the one k-point (½, ½, 0).", "known_error": "It missed 20 measured barriers in covalent semiconductors by 0.11 eV on average (at worst 0.77 too low). Other k-points moved its change by up to 0.05 eV in five hops in Si and Ge.", "doubts": ["Some of these results are doubtful; see the notes after them."], "barrier_eV": 5.84, "each_run_with_its_scf": ["27.9 minutes on 32 vCPUs, with 37 GiB", "38.8 minutes on 32 vCPUs, with 37 GiB"], "notes_on_the_results": {"doubts": ["The program warned of lost_moment, as given below."]}}, {"method": "CCSD(T) embedded in RPA+", "program": "dft", "how": "The value in RPA+ on HSE06's orbitals, plus the change when coupled cluster with singles, doubles and perturbative triples replaces it for a region around the defect, in the same cell and at the same k-point. It keeps about 8 to 11 virtual natural orbitals for each occupied one, with an MP2 correction for more. The rest of the crystal stays in RPA+.", "known_error": "It missed 20 measured barriers in covalent semiconductors by 0.11 eV on average (at worst 0.73 too low). A larger region or more virtual orbitals moved it by up to 0.03 eV in five simple closed-shell hops.", "why_null": "It wasn't run, since a region of whole shells, with all the nearest neighbours of the atoms that change, would have over about 33 occupied orbitals, the limit that was set for these machines' memory.", "barrier_eV": null}], "warnings_in_those_runs": {"lost_moment": "An atom or the cell lost its initial magnetic moment."}, "structures": {"about": "r²SCAN's places in the smaller cell, in Å, of the atoms near the change, at the minimum and then at the saddle, where like atoms are paired by nearness. The saddle needn't lie beside the minimum, so the arrows needn't show a single hop, and an atom's periodic image may be nearer to the guest than the place that is shown.", "unit_cell_ang": [[3.56, 0.0, 0.0], [0.0, 3.56, 0.0], [0.0, 0.0, 3.56]], "supercell_ang": [[0.0, 7.12, 7.12], [7.12, 0.0, 7.12], [7.12, 7.12, 0.0]], "atoms": ["Sb 0.00 0.00 0.00 → 0.04 0.17 -0.06", "C 1.55 0.63 1.81 → 0.61 0.03 1.72", "C 0.63 1.55 1.82 → -0.29 0.29 2.64", "C 1.39 -0.61 1.35 → 1.91 -0.23 1.69", "C -1.24 0.61 2.44 → -1.36 0.94 2.25", "C -0.21 -0.21 3.31 → -0.03 -0.50 3.66", "C -0.60 1.38 1.35 → -0.42 1.80 1.48", "C 0.91 2.61 2.62 → 0.63 2.47 2.41", "C 2.61 0.91 2.62 → 2.59 0.69 2.53", "C 2.48 -1.21 0.62 → 2.53 -1.10 0.67", "C 0.61 -1.24 2.44 → 0.68 -1.36 2.66", "C -1.24 0.83 -1.26 → -1.25 0.89 -1.26", "C 0.84 -1.24 -1.26 → 0.82 -1.19 -1.23", "C -1.26 -1.26 0.80 → -1.23 -1.20 0.78", "C 0.71 0.72 4.23 → 0.77 0.62 4.35", "C 1.73 1.73 3.53 → 1.58 1.54 3.35", "C 1.66 1.66 -0.31 → 1.61 1.58 -0.34", "C 1.66 3.43 1.57 → 1.55 3.33 1.54", "C 3.43 1.66 1.57 → 3.38 1.57 1.56", "C -2.10 -0.29 1.60 → -2.12 -0.19 1.52", "C 1.63 -2.08 -0.28 → 1.61 -2.00 -0.22", "C -0.29 -2.10 1.60 → -0.26 -2.07 1.62", "C 3.36 -0.18 3.34 → 3.42 -0.21 3.39", "C 3.36 -2.01 1.55 → 3.38 -1.99 1.56", "C -2.01 1.56 3.34 → -2.07 1.63 3.32", "C -1.21 2.48 0.62 → -1.18 2.60 0.59", "C -1.09 -1.09 4.23 → -1.11 -1.17 4.33", "C 2.51 2.51 0.65 → 2.43 2.41 0.65", "C 3.34 -0.21 -0.21 → 3.38 -0.20 -0.24", "C 1.56 -2.01 3.34 → 1.66 -2.09 3.39", "C -0.18 3.36 3.34 → -0.21 3.35 3.33", "C -0.23 1.62 -2.05 → -0.24 1.64 -2.08", "C 0.66 -2.92 0.65 → 0.68 -2.88 0.68", "C 1.62 -0.23 -2.05 → 1.63 -0.23 -2.07", "C -2.08 1.63 -0.29 → -2.08 1.67 -0.28", "C 4.23 -1.09 2.44 → 4.27 -1.10 2.47", "C 0.69 2.48 -1.12 → 0.69 2.49 -1.15", "C 4.24 0.69 0.68 → 4.26 0.68 0.66", "C 2.46 -2.89 2.45 → 2.49 -2.90 2.46", "C 2.48 0.69 -1.13 → 2.51 0.69 -1.17", "C -0.20 1.57 5.11 → -0.20 1.55 5.12", "C -1.08 2.45 4.21 → -1.09 2.45 4.21", "C 2.45 -1.08 4.21 → 2.51 -1.12 4.27", "C -0.21 3.34 -0.21 → -0.22 3.39 -0.25", "C -2.01 -0.19 -2.03 → -1.99 -0.18 -2.00", "C -0.19 -2.00 -2.03 → -0.19 -2.00 -2.01", "C -2.02 -2.02 -0.22 → -2.01 -2.01 -0.20", "C 0.69 4.24 0.68 → 0.68 4.24 0.66", "C -1.99 -1.99 3.35 → -1.99 -1.99 3.34", "C -2.93 -1.12 2.47 → -2.90 -1.08 2.45", "C 0.68 0.68 -2.90 → 0.68 0.69 -2.92", "C -1.98 -0.20 5.12 → -1.98 -0.21 5.12", "C -2.88 0.68 4.23 → -2.87 0.69 4.21", "C -2.92 0.67 0.65 → -2.94 0.70 0.62", "C 1.57 -3.78 1.55 → 1.57 -3.77 1.56", "C -2.01 3.36 1.55 → -2.03 3.42 1.53", "C 1.57 -0.20 5.11 → 1.64 -0.23 5.19", "C -1.09 4.23 2.44 → -1.10 4.26 2.45", "C 5.13 -0.21 1.56 → 5.15 -0.21 1.56", "C -1.09 -1.09 -2.90 → -1.08 -1.08 -2.88", "C -1.09 -2.89 -1.12 → -1.09 -2.87 -1.10", "C -2.89 -1.09 -1.12 → -2.87 -1.09 -1.09"]}, "run_times": ["r²SCAN single point, in the DFT code, 3 runs (129 atoms): 11 to 13 s each on 16 vCPUs (AMD EPYC).", "HSE06 single point, in the DFT code, 2 runs (129 atoms): 47 to 56 s each on 16 vCPUs (AMD EPYC).", "RPA+ single point on r²SCAN's orbitals, in the DFT code, 2 runs (129 atoms): 1,485 to 1,567 s each on 32 vCPUs (AMD EPYC).", "RPA+ single point on HSE06's orbitals, in the DFT code, 2 runs (129 atoms): 1,676 to 2,331 s each on 32 vCPUs (AMD EPYC)."]}